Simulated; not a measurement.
{"series": "Ordered monolayers: R = 1H,1H,2H,2H-perfluorodecyl; bare monoclinic WO₃(001); 3.69 molecules per nm²", "what_changes": "the head", "about": "These values are gathered from the members' own records, and the series may have further members that aren't given here. A pair of members is compared in the methods that have both. The methods disagree on it if two put it in opposite orders, each by more than any stated margin, and it's otherwise too close to tell if one is within that margin. Signs are counted likewise. A percentage is null where the mean size is within the margin. Agreement between methods doesn't show that they're right.", "quantities": [{"quantity": "the energy of the equation, per molecule, in eV", "members": [{"member": "R–COOH → RCOO* + H*", "note": "Protons moved as it relaxed. In each cell the molecules have given none to the face, where by the equation they give 2. The values are of the relaxed structure.", "rev-vdW-DF2": -1.99, "r²SCAN+rVV10": -2.26, "optB88-vdW": -2.63, "BEEF-vdW": -1.76}, {"member": "R–NH₂ → RNH₂*", "rev-vdW-DF2": -2.2, "r²SCAN+rVV10": -2.43, "optB88-vdW": -2.75, "BEEF-vdW": -1.97}, {"member": "R–OH → RO* + H*", "note": "Protons moved as it relaxed. In each cell the molecules have given none to the face, where by the equation they give 2. The values are of the relaxed structure.", "rev-vdW-DF2": -1.87, "r²SCAN+rVV10": -2.09, "optB88-vdW": -2.43, "BEEF-vdW": -1.72}, {"member": "R–PO(OH)₂ → RPO₃H* + H*", "note": "Protons moved as it relaxed. In each cell the molecules have given none to the face, where by the equation they give 2. The values are of the relaxed structure.", "rev-vdW-DF2": -2.65, "r²SCAN+rVV10": -2.9, "optB88-vdW": -3.26, "BEEF-vdW": -2.28}, {"member": "R–SH → RS* + H*", "note": "Protons moved as it relaxed. In each cell the molecules have given none to the face, where by the equation they give 2. The values are of the relaxed structure.", "rev-vdW-DF2": -1.62, "r²SCAN+rVV10": -1.82, "optB88-vdW": -2.21, "BEEF-vdW": -1.46}, {"member": "R–SO₃H → RSO₃* + H*", "note": "Protons moved as it relaxed. In each cell the molecules have given 1 to the face, where by the equation they give 2. The values are of the relaxed structure.", "rev-vdW-DF2": -2.09, "r²SCAN+rVV10": -2.34, "optB88-vdW": -2.71, "BEEF-vdW": -1.82}], "agreement": {"margin": 0.1, "r²SCAN+rVV10 against rev-vdW-DF2": {"on_each_member's_sign": {"agree": 6, "disagree": 0}, "on_each_pair's_order": {"agree": 13, "disagree": 0, "too_close_to_tell": 2}, "mean_difference": -0.237, "mean_absolute_difference_as_percent_of_the_mean_size": 11.4, "mean_absolute_difference_in_changes_between_members_as_percent_of_their_mean_size": 7.4}, "optB88-vdW against rev-vdW-DF2": {"on_each_member's_sign": {"agree": 6, "disagree": 0}, "on_each_pair's_order": {"agree": 13, "disagree": 0, "too_close_to_tell": 2}, "mean_difference": -0.595, "mean_absolute_difference_as_percent_of_the_mean_size": 28.7, "mean_absolute_difference_in_changes_between_members_as_percent_of_their_mean_size": 10.4}, "BEEF-vdW against rev-vdW-DF2": {"on_each_member's_sign": {"agree": 6, "disagree": 0}, "on_each_pair's_order": {"agree": 12, "disagree": 0, "too_close_to_tell": 3}, "mean_difference": 0.235, "mean_absolute_difference_as_percent_of_the_mean_size": 11.4, "mean_absolute_difference_in_changes_between_members_as_percent_of_their_mean_size": 22.9}}}, {"quantity": "the change of work function, in eV"}]}